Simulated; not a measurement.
{"material": "I4/mmm SnF₄(001) on I4₁/a BaMoO₄(001)", "family": "junctions of semiconductors and insulators", "design": {"substrate": "BaMoO4", "film": "SnF4", "fit": 1}, "method": "One abrupt interface between two stoichiometric slabs in vacuum, at 0 K, with the film strained to the substrate. Indices are on the axes of each space group's standard setting. Each crystal was relaxed beforehand in r²SCAN+rVV10 in VASP. The learned potential PET-MAD ranked its faces and endings, and with D3 chose the arrangement, and but for magnetic metals and some other magnets set the film's thinning and inner displacements and each slab's far face, which DFT holds as they are. r²SCAN+rVV10 in our DFT code (PAW, 480 eV, dipole correction) relaxed up to 6 Å on each side of the interface, and the same atoms of each slab alone, for up to three pairs of endings. The values are those of the pair with the highest work of separation less the cost of its two cuts, which is the potential's less what the bare slabs gain in DFT. Band edges are those of the unstrained bulk crystals in HSE06, plus any spin–orbit shift from r²SCAN in VASP, lined up by the atoms' potentials in each slab's middle, and followed to the interface along any field there.", "check_against_measurements": {"summary": "The valence offsets were compared with published measurements on 103 pairs, whatever face was measured, and the conduction offsets on 40, many of them derived from measured gaps. They were 0.91 and 0.93 eV off (root mean square). Half of the valence offsets were within 0.38 eV, but 19 missed by over 1 eV, and the worst by 3.9 eV. Sorted afterwards, those with a face that is said to be made neutral by a partly filled plane, or with a warning of a field, did no better than predicting no change, and those with a gap of over 6 eV were about 1.2 eV off. The work and the dipole are unchecked. About a fifth of the library was added after this comparison: most of its magnets, ordered alloys and semimetals, every crystal of over 24 atoms, and those with Pr, Nd or a noble gas.", "properties": {"valence offset": {"bar": "missed, with a mean error in a change of 0.92 eV, against a bar of 0.35 and 1.76 for predicting no change", "least_change_taken_as_resolved": "0.95 eV"}, "conduction offset": {"bar": "missed, with a mean error in a change of 0.70 eV, against a bar of 0.35 and 1.42 for predicting no change", "least_change_taken_as_resolved": "0.95 eV"}}}, "known_limit": "Our DFT code often warns that a k-mesh, which is shifted off Γ, lacks the crystal's symmetry. For 107 bulk crystals with that warning, the HSE06 gaps were within 0.1 eV of VASP's. Its effect on the slabs is untested.", "warnings": ["Nothing tests how far the two crystals would react in time, or whether this interface could be grown. Other faces, endings or oxygen contents can give very different values."], "caution": "Some of these results are doubtful; see the notes after them.", "substrate": {"formula": "BaMoO4", "space_group": "I4_1/a", "lattice_lengths_A": [5.588, 5.588, 12.626], "face": "(001)", "cells_in_the_ending": 1, "outer_planes_before_relaxing": "O₂, BaMo at 1.0 Å, O₂ at 2.0 Å", "on_the_relaxed_bare_face": "each element's outermost atom lies at a depth of 0.0 Å for O, 0.9 Å for Ba and 1.0 Å for Mo", "hse06_gap_eV": 5.52, "r2scan_rvv10_gap_without_spin_orbit_coupling_eV": 4.45, "spin_orbit_coupling_included": true, "bare_ionisation_energy_eV": 7.99, "bare_electron_affinity_eV": 2.47}, "film": {"formula": "SnF4", "space_group": "I4/mmm", "lattice_lengths_A": [4.065, 4.065, 7.606], "face": "(001)", "cells_in_the_ending": 1, "outer_planes_before_relaxing": "F, SnF₂ at 1.9 Å", "on_the_relaxed_bare_face": "each element's outermost atom lies at a depth of 0.0 Å for F and 1.9 Å for Sn", "note": "The lattice lengths are the unstrained crystal's, and the bare levels the strained film's.", "hse06_gap_eV": 5.54, "r2scan_rvv10_gap_without_spin_orbit_coupling_eV": 4.07, "spin_orbit_coupling_included": true, "bare_ionisation_energy_eV": 12.68, "bare_electron_affinity_eV": 7.14}, "fit": "2 cells of SnF₄(001) on 1 of BaMoO₄(001), with [1-10] along [100], in 31.2 Å² and 86 atoms; the film is strained by −2.8% and −2.8% in the plane and +0.5% along its normal", "values": {"valence_offset_eV": -4.5, "conduction_offset_eV": -4.48, "work_of_separation_J_per_m2": 0.47, "shortest_distance_across_A": 2.75, "interface_dipole_eV": 0.19, "alignment": "staggered (type II), with the lower conduction edge in SnF₄ and the higher valence edge in BaMoO₄"}, "standard_errors": {"valence_offset_eV": 0.2, "conduction_offset_eV": 0.2, "interface_dipole_eV": 0.2}, "definitions": {"valence_offset_eV": "The film's valence edge less the substrate's.", "conduction_offset_eV": "The film's conduction edge less the substrate's.", "work_of_separation_J_per_m2": "The energy to part the interface into two relaxed slabs, with the film still strained.", "shortest_distance_across_A": "The shortest distance between an atom of the substrate and one of the film.", "interface_dipole_eV": "How far joining raises the film's levels against the substrate's, from where a common vacuum level puts them.", "standard_errors": "Rough allowances for tied endings, a field in a slab, charge in r²SCAN's bands or a semimetal's gap on the k-mesh. They aren't statistical, and leave out the method's own error."}, "search": ["the learned potential PET-MAD, with D3's dispersion, relaxed 32 placings, and has a work of separation of 0.61 J/m² for this one", "BaMoO₄ ends, before relaxing and in one cell of its face, in O₂, BaMo at 1.0 Å, O₂ at 2.0 Å", "SnF₄ ends, before relaxing and in one cell of its face, in F, SnF₂ at 1.9 Å"], "other_endings": [], "bonding": "shortest distance across 2.75 Å (F–Ba, the film's atom first); contacts within 1.17 times their covalent radii and 0.7 Å of both atoms' shortest: F–Ba 6.4 per nm² at 2.75–2.78 Å", "structure": {"cell_A": [[5.588, 0.0, 0.0], [0.0, 5.588, 0.0], [0.0, 0.0, 51.84]], "symbols": "O O Ba Mo O O O O Ba Mo O O O O Ba Mo O O O O Ba Mo O O O O Ba Mo O O O O Ba Mo O O F Sn F F F F Sn F F F F Sn F F F F Sn F F F F Sn F F F F Sn F F F F Sn F F F F Sn F F F F Sn F F F F Sn F F F", "substrate_atoms": 36, "positions_from_the_learned_potential_A": [[1.22, 3.56, 6.81], [4.35, 2.03, 6.81], [2.79, 5.59, 7.75], [5.58, 2.79, 7.8], [4.81, 4.1, 8.75], [0.78, 1.48, 8.74], [3.49, 1.49, 9.91], [2.09, 4.09, 9.91], [5.59, 0.0, 10.89], [2.79, 2.79, 10.89], [1.5, 2.1, 11.88], [4.09, 3.49, 11.88], [4.09, 0.69, 13.06], [1.5, 4.9, 13.06], [0.0, 2.79, 14.05], [2.79, 0.0, 14.05], [2.1, 1.3, 15.04], [3.49, 4.29, 15.04], [0.69, 4.29, 16.21], [4.9, 1.3, 16.21], [2.79, 2.79, 17.2], [0.0, 0.0, 17.2], [4.29, 4.9, 18.2], [1.3, 0.69, 18.2], [1.3, 3.49, 19.37], [4.29, 2.1, 19.37], [2.79, 0.0, 20.43], [0.0, 2.8, 20.37], [4.89, 4.1, 21.33], [0.7, 1.49, 21.34], [3.59, 1.53, 22.49], [1.99, 4.07, 22.5], [5.58, 0.01, 23.57], [2.8, 2.8, 23.48], [1.6, 1.99, 24.47], [4.0, 3.6, 24.47], [1.23, 4.17, 45.03], [1.25, 4.17, 43.15], [2.65, 2.78, 43.17], [5.44, 2.78, 43.17], [1.25, 4.18, 41.25], [1.25, 1.39, 41.13], [1.25, 1.38, 39.23], [5.44, 2.78, 39.23], [2.65, 2.78, 39.23], [1.25, 1.38, 37.33], [1.25, 4.18, 37.32], [1.25, 4.18, 35.41], [2.64, 2.78, 35.41], [5.44, 2.78, 35.41], [1.25, 4.18, 33.5], [1.25, 1.38, 33.5], [1.25, 1.38, 31.59], [5.44, 2.78, 31.59], [2.65, 2.78, 31.58], [1.24, 1.33, 29.68], [1.34, 4.04, 29.49], [1.38, 4.19, 27.62], [3.03, 3.05, 27.34], [0.24, 2.54, 27.38], [1.28, 4.53, 25.75], [4.03, 1.38, 45.03], [4.04, 1.38, 43.15], [5.44, 5.57, 43.17], [2.64, 5.57, 43.17], [4.04, 1.39, 41.25], [4.04, 4.18, 41.13], [4.04, 4.18, 39.23], [2.64, 5.57, 39.23], [5.44, 5.58, 39.23], [4.04, 4.18, 37.33], [4.04, 1.38, 37.32], [4.04, 1.38, 35.41], [5.44, 5.57, 35.41], [2.65, 5.58, 35.41], [4.04, 1.38, 33.5], [4.04, 4.18, 33.5], [4.04, 4.18, 31.59], [2.64, 5.57, 31.59], [5.44, 5.58, 31.58], [4.05, 4.23, 29.68], [4.09, 1.54, 29.49], [4.17, 1.4, 27.61], [5.29, 5.32, 27.73], [2.49, 0.28, 27.65], [4.23, 1.05, 25.74]], "relaxed_positions_A": [[1.22, 3.56, 6.81], [4.35, 2.03, 6.81], [2.79, 5.59, 7.75], [5.58, 2.79, 7.8], [4.81, 4.1, 8.75], [0.78, 1.48, 8.74], [3.49, 1.49, 9.91], [2.09, 4.09, 9.91], [5.59, 0.0, 10.89], [2.79, 2.79, 10.89], [1.5, 2.1, 11.88], [4.09, 3.49, 11.88], [4.09, 0.69, 13.06], [1.5, 4.9, 13.06], [0.0, 2.79, 14.05], [2.79, 0.0, 14.05], [2.1, 1.3, 15.04], [3.49, 4.29, 15.04], [0.69, 4.29, 16.21], [4.9, 1.3, 16.21], [2.79, 2.79, 17.2], [0.0, 0.0, 17.2], [4.29, 4.9, 18.2], [1.3, 0.69, 18.2], [1.3, 3.49, 19.37], [4.29, 2.1, 19.37], [2.79, 0.0, 20.37], [-0.0, 2.8, 20.36], [4.89, 4.1, 21.34], [0.7, 1.5, 21.34], [3.56, 1.52, 22.53], [2.02, 4.08, 22.55], [5.59, 0.01, 23.48], [2.8, 2.8, 23.53], [1.6, 2.01, 24.54], [4.02, 3.58, 24.52], [1.24, 4.17, 44.95], [1.25, 4.17, 43.07], [2.65, 2.78, 43.08], [5.44, 2.77, 43.09], [1.25, 4.18, 41.17], [1.25, 1.38, 41.05], [1.25, 1.38, 39.15], [5.44, 2.78, 39.15], [2.65, 2.78, 39.15], [1.25, 1.38, 37.25], [1.25, 4.17, 37.24], [1.25, 4.18, 35.33], [2.65, 2.78, 35.33], [5.44, 2.78, 35.33], [1.25, 4.17, 33.42], [1.25, 1.38, 33.41], [1.25, 1.38, 31.51], [5.44, 2.78, 31.5], [2.65, 2.78, 31.5], [1.25, 1.33, 29.62], [1.35, 4.02, 29.41], [1.37, 4.18, 27.53], [3.01, 3.03, 27.32], [0.22, 2.54, 27.33], [1.29, 4.58, 25.68], [4.03, 1.37, 44.95], [4.04, 1.38, 43.07], [5.45, 5.57, 43.08], [2.65, 5.57, 43.09], [4.05, 1.38, 41.17], [4.05, 4.18, 41.05], [4.05, 4.18, 39.15], [2.65, 5.57, 39.15], [5.44, 5.57, 39.15], [4.05, 4.17, 37.25], [4.05, 1.38, 37.24], [4.05, 1.38, 35.33], [5.44, 5.57, 35.33], [2.65, 5.57, 35.33], [4.05, 1.38, 33.42], [4.05, 4.17, 33.41], [4.05, 4.18, 31.51], [2.65, 5.57, 31.5], [5.44, 5.57, 31.5], [4.05, 4.23, 29.62], [4.11, 1.55, 29.41], [4.16, 1.39, 27.52], [5.31, 5.33, 27.71], [2.51, 0.25, 27.66], [4.2, 0.99, 25.68]], "largest_force_eV_per_A": 0.016}, "notes_on_the_results": {"warnings": ["In the slab of SnF₄, the elements' potentials have shifted from the bulk's by amounts that differ by 0.44 eV, and their mean places its edges.", "In r²SCAN's narrower gaps the two crystals' bands overlap, so charge that passes between them may make the offsets too small."]}, "run_times": ["structure search with the learned potential PET-MAD and D3 (86 atoms): 254 s on 16 vCPUs (AMD EPYC).", "r²SCAN+rVV10 potentials and edges of a bulk crystal in our DFT code, 2 runs (5 to 12 atoms): 5 to 6 s each on 16 vCPUs (AMD EPYC).", "HSE06 band edges of a bulk crystal in our DFT code, 2 runs (5 to 12 atoms): 6 to 9 s each on 16 vCPUs (AMD EPYC).", "r²SCAN+rVV10 relaxation of a slab in our DFT code, 3 runs (36 to 86 atoms): 49 to 186 s each on 16 vCPUs (AMD EPYC, Intel Xeon).", "r²SCAN+rVV10 single point of a slab in our DFT code, 3 runs (36 to 86 atoms): 13 to 51 s each on 16 vCPUs (AMD EPYC)."]}